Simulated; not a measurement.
{"property": "nucleation of a metal on a surface: a small cluster, flat against heaped", "metal": "Ta", "atoms": 6, "substrate": "bare Si(100), with buckled dimers (p(2×2))", "series": ["Ta clusters on bare Si(100), with buckled dimers (p(2×2)), by the number of atoms", "Clusters of 6 atoms on bare Si(100), with buckled dimers (p(2×2)), by the metal", "Clusters of 6 Ta atoms, by the substrate"], "slab": "The slab was cut from the bulk crystal, with 7 atomic layers and an H-capped back. The lowest 2 layers and their H are held. Its cell has 72 atoms. The p(2×2) buckling stands in for the real face's closely related c(4×2).", "method": "Plane-wave PAW DFT, with a dipole correction, a 2×2 k-mesh shifted off Γ and 0.03 eV of Gaussian smearing, from which the energies are extrapolated to none. r²SCAN+rVV10 (cutoff 510 eV) chose the structures. PBEsol (510 eV) and rev-vdW-DF2 (510 eV) relaxed those again wherever they give a value, with no wider search. All are on r²SCAN+rVV10's lattice. HSE06+D3(BJ) (510 eV) gives single points on r²SCAN+rVV10's structures. In the DFT code each final energy had a search for lower electronic states with collinear spins, which doesn't try every magnetic order. There is no spin–orbit, zero-point or thermal term, and no vibrations were calculated. The free atom is in each method's lowest state, which needn't be the real atom's.", "search": "The learned potentials PET-MAD-S v1.6.0 and PET-OMat-S v1.0.0 (with D3) and a third one relaxed 530 random, grown and altered starts, and any that split or came within 4.3 Å of its periodic image was dropped. r²SCAN+rVV10 at 450 eV on a 1×1 k-mesh shifted off Γ began to relax 24 of their low structures, and went on with 5, of which 3 had the full settings. A potential also chose some of the relaxations' steps, but every structure here ends on DFT's own forces (at most 0.06 eV/Å, or 0.08 in the other relaxed methods). In rev-vdW-DF2 the lone adatom is a lower one, at another site or spin than the one that is printed, from a separate search for its diffusion in the same cell. The clusters had no such search, so that is left out of the agreement on the binding's sign.", "definitions": "A cluster is heaped if an atom sits on top of others, or stands over 1.2 Å above one and clearly further from the slab, so an upright one counts. Any other is called flat, and can be tilted, puckered or even three-dimensional. Either may be a saddle. One under which a bond of the slab has parted counts apart, as reacted. Reactions, alloying and defects weren't searched for. But for their difference, the energies are of the lower of flat and heaped, and a positive binding is a gain.", "known_errors": "This method missed our own marks against measurements. In r²SCAN+rVV10, dimers' binding on metals had a median error of 47% (0.09 eV; always guessing the measured median gives 34%), too strong in 6 of 14, with the right sign in 10 of 11 changes over 0.1 eV. Lone atoms' binding, nearly all on metals, had a median error of 26% (0.53 eV; always guessing the measured median gives 15%), too strong in 21 of 26, with the right sign in 48 of 62 changes over 0.1 eV. Whether the flat cluster of six is the lower gave the observed wetting in 50 of 59 pairs, and wrongly said 'wets' in 9 and 'does not wet' in 0, while guessing that metals alone are wetted gets 50. No nitride, silica or passivated face was among these. A search of twice the effort from another seed, on 25 random pairs of this sort, ended over 0.1 eV lower for 8 of 129 structures and as much higher for 1 (by at most 1.2 eV, or 11% of that one's binding against free atoms). It found 6 forms that the first hadn't, and missed 3. With a denser mesh (and a metal one layer thicker) or a wider sheet, the binding per atom of 12 clusters of four against free atoms moved by at most 0.09 eV (2%). Heaped less flat moved by at most 0.11 eV (10% of its mean size), but for one case whose new search missed the lowest heap, by 2.0 eV.", "doubts": ["Some of these results are doubtful; see the notes after them."], "note": "Its flat form's atoms differ in height by 2.0 Å, so that form isn't a level layer.", "energies_eV": {"heaped less flat, for the whole cluster (positive if flat is lower)": {"r²SCAN+rVV10": 0.5, "PBEsol": 0.31, "rev-vdW-DF2": 0.39, "HSE06+D3(BJ)": 0.49}, "binding per atom, against lone adatoms": {"r²SCAN+rVV10": 0.42, "PBEsol": 0.43, "rev-vdW-DF2": 0.56, "HSE06+D3(BJ)": 0.67}, "binding of the last atom, against a lone adatom": {"r²SCAN+rVV10": 1.03, "PBEsol": 1.07, "rev-vdW-DF2": 1.39}, "energy per atom over the bulk metal": {"r²SCAN+rVV10": 1.02, "PBEsol": 0.94, "rev-vdW-DF2": 0.99}, "binding per atom, against free atoms": {"r²SCAN+rVV10": 7.29, "PBEsol": 8.0, "rev-vdW-DF2": 7.27, "HSE06+D3(BJ)": 7.23}, "binding against two clusters, of 4 and 2 atoms": {"r²SCAN+rVV10": 1.28, "PBEsol": 1.88, "rev-vdW-DF2": 1.93, "HSE06+D3(BJ)": 1.53}, "binding against two clusters, of 3 and 3 atoms": {"r²SCAN+rVV10": 1.91, "PBEsol": 2.84, "rev-vdW-DF2": 2.5}}, "agreement_on_the_sign": {"heaped less flat, for the whole cluster (positive if flat is lower)": "all 4 methods agree", "binding per atom, against lone adatoms": "all 3 methods agree"}, "reacted_over_the_lowest_intact_in_r²SCAN+rVV10_eV": -0.39, "structures_in_r²SCAN+rVV10": {"surface_cell_ang": [[10.87, 0.0], [0.0, 10.87]], "flat": {"shape": "three-dimensional", "raised_atoms": 0, "distances_between_neighbours_ang": [2.61, 2.7, 2.7, 2.73, 2.73, 2.75, 2.87, 2.88, 2.98, 2.98, 3.34], "each_atom's_nearest_in_the_slab_ang": ["Si 2.49, Si 2.55, Si 2.69", "Si 2.58, Si 2.60, Si 2.68", "Si 2.69, Si 2.73, Si 2.74, Si 2.82, Si 2.84, Si 2.84", "Si 2.58, Si 2.60, Si 2.68", "Si 2.49, Si 2.55, Si 2.69", "Si 2.54, Si 2.65, Si 2.65, Si 2.80, Si 2.80"], "heights_over_the_clean_slab's_highest_atom_but_H_ang": [0.83, 0.86, -1.09, 0.86, 0.83, -0.87], "largest_move_of_a_slab_atom_but_H_ang": 1.06, "bader_charge_e": 3.38, "atoms'_Hirshfeld_moments_muB": [0.0, 0.4, 0.0, 0.4, 0.0, 0.0], "moment_of_the_cell_muB": 1.0, "work_function_eV": 4.18, "binding_within_the_cluster_lifted_off_and_frozen_eV": 23.52, "binding_of_that_frozen_cluster_to_the_slab_eV": 20.22, "distance_to_its_periodic_image_ang": 6.9, "atoms_from_its_middle_ang": ["Ta -0.43 -2.37 0.60", "Ta -0.22 1.62 0.62", "Ta -0.48 -0.48 -1.33", "Ta 1.62 -0.22 0.62", "Ta -2.37 -0.43 0.60", "Ta 1.88 1.88 -1.11"], "nearest_slab_atoms_ang": ["Si -2.60 1.86 -0.33", "Si 1.86 -2.60 -0.33", "Si 0.96 0.96 -3.29", "Si -0.36 -3.16 -1.83", "Si -3.16 -0.36 -1.83", "Si 2.31 -0.62 -1.86", "Si -0.62 2.31 -1.86", "Si 4.08 0.34 -0.30", "Si 0.34 4.08 -0.30", "Si -1.82 -1.82 -3.23", "Si -1.23 -4.80 -0.25", "Si -4.80 -1.23 -0.25", "Si 3.65 3.65 -2.90", "Si -0.45 -0.45 -4.54", "Si 2.22 5.05 -1.58", "Si 5.05 2.22 -1.58"]}, "heaped": {"shape": "three-dimensional", "raised_atoms": 1, "distances_between_neighbours_ang": [2.61, 2.61, 2.67, 2.67, 2.67, 2.74, 2.74, 3.03, 3.03, 3.1, 3.14], "each_atom's_nearest_in_the_slab_ang": ["Si 2.94, Si 2.94", "Si 2.52, Si 2.65, Si 2.65, Si 2.77", "Si 2.55, Si 2.57, Si 2.58", "Si 2.61, Si 2.61, Si 2.67, Si 2.67, Si 2.70", "Si 2.55, Si 2.57, Si 2.58", "Si 2.59, Si 2.67, Si 2.67, Si 2.93, Si 2.94, Si 2.95"], "heights_over_the_clean_slab's_highest_atom_but_H_ang": [1.27, -1.25, 0.88, -0.13, 0.88, -0.92], "largest_move_of_a_slab_atom_but_H_ang": 0.94, "atoms'_Hirshfeld_moments_muB": [0.1, 0.0, 0.1, 0.0, 0.1, 0.0], "moment_of_the_cell_muB": 0.0, "highest_filled_and_lowest_empty_level_on_the_mesh_from_the_vacuum_eV": [-4.32, -4.12], "binding_within_the_cluster_lifted_off_and_frozen_eV": 23.43, "binding_of_that_frozen_cluster_to_the_slab_eV": 19.8, "distance_to_its_periodic_image_ang": 7.1, "atoms_from_its_middle_ang": ["Ta 0.83 0.83 1.15", "Ta 0.34 0.34 -1.37", "Ta -1.79 0.10 0.76", "Ta 2.38 2.39 -0.25", "Ta 0.10 -1.79 0.76", "Ta -1.87 -1.87 -1.04"], "nearest_slab_atoms_ang": ["Si -0.87 -0.87 -3.22", "Si -1.29 2.45 -0.10", "Si 2.45 -1.29 -0.10", "Si -0.22 -4.15 -0.19", "Si -4.15 -0.22 -0.19", "Si -2.26 0.69 -1.70", "Si 0.69 -2.26 -1.70", "Si 1.53 4.86 -0.25", "Si 4.86 1.54 -0.25", "Si 0.30 3.25 -1.67", "Si 3.25 0.30 -1.67", "Si 1.98 1.98 -2.89", "Si -3.55 -3.55 -2.74", "Si 0.59 0.59 -4.33", "Si -2.09 -5.04 -1.47", "Si -5.04 -2.09 -1.47", "Si -2.29 -2.30 -4.34"]}, "reacted": {"shape": "three-dimensional", "distances_between_neighbours_ang": [2.62, 2.68, 2.7, 2.73, 2.78, 2.8, 2.84, 2.84, 2.89, 3.14, 3.52], "each_atom's_nearest_in_the_slab_ang": ["Si 2.59, Si 2.63, Si 2.67, Si 2.69, Si 2.71", "Si 2.51, Si 2.60, Si 2.62, Si 2.67, Si 2.80, Si 2.82", "Si 2.56, Si 2.62, Si 2.63", "Si 2.67, Si 2.71", "Si 2.57, Si 2.57, Si 2.61, Si 2.70", "Si 2.58, Si 2.61, Si 2.62, Si 2.70, Si 2.70, Si 2.72"], "heights_over_the_clean_slab's_highest_atom_but_H_ang": [-0.94, -1.45, 0.7, 0.85, 0.32, -1.28], "slab_bonds_parted": {"Si–Si": 7}, "largest_move_of_a_slab_atom_but_H_ang": 2.75, "atoms'_Hirshfeld_moments_muB": [0.0, 0.0, -0.1, -0.3, 0.0, -0.1], "moment_of_the_cell_muB": -2.0, "highest_filled_and_lowest_empty_level_on_the_mesh_from_the_vacuum_eV": [-4.49, -4.25], "distance_to_its_periodic_image_ang": 7.2, "atoms_from_its_middle_ang": ["Ta -0.86 1.70 -0.64", "Ta -0.76 -1.09 -1.15", "Ta -1.99 -0.26 1.00", "Ta 0.76 0.42 1.15", "Ta 0.85 -2.31 0.62", "Ta 2.00 1.53 -0.98"], "nearest_slab_atoms_ang": ["Si -2.37 -2.44 -2.52", "Si -3.05 2.07 0.88", "Si -1.62 -2.86 1.09", "Si 1.85 -1.13 -1.43", "Si 0.33 0.65 -2.74", "Si -1.31 3.83 0.77", "Si 2.42 -4.26 -0.09", "Si 3.34 3.21 -2.47", "Si 0.94 3.10 0.83", "Si -3.57 -0.89 -1.00", "Si 3.17 -0.47 0.43", "Si -0.62 -3.75 -1.12", "Si -2.25 3.17 -2.39", "Si 4.69 1.80 -1.00", "Si -0.90 -1.01 -3.94", "Si 1.85 4.46 -1.02", "Si 1.95 1.84 -3.94"]}}, "states_in_HSE06+D3(BJ)": {"flat": {"moment_of_the_cell_muB": 1.0, "work_function_eV": 4.07}, "heaped": {"moment_of_the_cell_muB": 0.0, "highest_filled_and_lowest_empty_level_on_the_mesh_from_the_vacuum_eV": [-4.38, -3.93]}, "clean slab": {"band_edges_from_the_vacuum_on_a_2x2_mesh_through_Gamma_eV": [-5.52, -4.79]}, "D3's_part_of_heaped_less_flat_which_can_jump_with_coordination_eV": -0.08}, "lone_adatom": {"binding_against_the_free_atom_eV": {"r²SCAN+rVV10": 6.87, "PBEsol": 7.57, "rev-vdW-DF2": 6.7, "HSE06+D3(BJ)": 6.56}, "in_r²SCAN+rVV10": {"each_atom's_nearest_in_the_slab_ang": ["Si 2.42, Si 2.43, Si 2.43, Si 2.44, Si 2.48, Si 2.48"], "heights_over_the_clean_slab's_highest_atom_but_H_ang": [-0.09], "largest_move_of_a_slab_atom_but_H_ang": 0.68, "bader_charge_e": 0.89, "atoms'_Hirshfeld_moments_muB": [0.0], "moment_of_the_cell_muB": 1.0, "highest_filled_and_lowest_empty_level_on_the_mesh_from_the_vacuum_eV": [-5.09, -4.58]}}, "free_atom's_unpaired_electrons": {"r²SCAN+rVV10": 3.0, "PBEsol": 3.0, "rev-vdW-DF2": 3.0, "HSE06+D3(BJ)": 3.0}, "bulk_metal_cohesive_energy_eV": {"r²SCAN+rVV10": 8.3, "PBEsol": 8.93, "rev-vdW-DF2": 8.26}, "clean_slab_in_r²SCAN+rVV10": {"band_edges_from_the_vacuum_on_a_2x2_mesh_through_Gamma_eV": [-5.36, -4.98]}, "other_runs": "Those of the lone adatom, the clean slab and the other references are in this pair's record of two atoms, and each smaller cluster's in its own.", "notes_on_the_results": {"doubts": ["Under the lone adatom, a slab atom over 4.5 Å away moved by 0.4 Å, so its energy may include a change of the surface itself.", "An atom of the flat cluster of 5 lies 1.1 Å below the slab's highest atom but H, and so in the surface or a hollow of it.", "An atom of the heaped cluster of 5 lies 1.3 Å below the slab's highest atom but H, and so in the surface or a hollow of it.", "An atom of the flat cluster lies 1.1 Å below the slab's highest atom but H, and so in the surface or a hollow of it.", "An atom of the heaped cluster lies 1.2 Å below the slab's highest atom but H, and so in the surface or a hollow of it.", "The lone adatom is only metastable. A separate search found one that stretches or opens a bond of the surface, and is more strongly bound by 0.70 eV in PBEsol (8% of its binding), 0.77 eV in r²SCAN+rVV10 (10% of its binding) and 0.69 eV in rev-vdW-DF2 (9% of its binding).", "With 5 and 6 Ta a learned potential gave a lower structure that came too near its periodic image, such as an endless chain, so a larger cell may hold a lower and longer shape.", "With 2, 3, 5 and 6 Ta a reacted structure lies lower in r²SCAN+rVV10, so the intact ones that the energies use are only metastable.", "The program questioned the state or energy of the lone adatom in HSE06+D3(BJ) (dispersion_reference_change) and the clean slab in HSE06+D3(BJ) (dispersion_reference_change)."]}, "run_times": ["relaxations with a learned potential, and not DFT, 5 runs (78 atoms): 1 to 33 s each on one shared H100.", "search for a cluster's structures on the learned potential PET-MAD-S v1.6.0 (78 atoms): 1,089 s on 8 vCPUs (AMD EPYC).", "search for a cluster's structures on the learned potential PET-OMat-S v1.0.0 (78 atoms): 395 s on 8 vCPUs (AMD EPYC).", "r²SCAN+rVV10 points of a first look at a cluster, in the DFT code, 9 runs (78 atoms): 137 to 520 s each on 8 vCPUs (AMD EPYC, AMD EPYC 9755, Intel Xeon).", "r²SCAN+rVV10 points of a first look at a cluster (first steps chosen on PET-MAD-S v1.6.0, corrected to them), in the DFT code, 7 runs (78 atoms): 177 to 1,007 s each on 8 vCPUs (AMD EPYC, AMD EPYC 9755, Intel Xeon).", "r²SCAN+rVV10 points of a first look at a cluster (first steps chosen on PET-OMat-S v1.0.0, corrected to them), in the DFT code, 8 runs (78 atoms): 172 to 455 s each on 8 vCPUs (AMD EPYC, AMD EPYC 9755, Intel Xeon).", "r²SCAN+rVV10 points that relax a cluster (first steps chosen on PET-MAD-S v1.6.0, corrected to them), in the DFT code (78 atoms): 152 s on 8 vCPUs (AMD EPYC).", "r²SCAN+rVV10 points that relax a cluster, in the DFT code, 3 runs (78 atoms): 90 to 171 s each on 8 vCPUs (AMD EPYC).", "r²SCAN+rVV10 points that relax a cluster (first steps chosen on PET-OMat-S v1.0.0, corrected to them), in the DFT code (78 atoms): 104 s on 8 vCPUs (AMD EPYC 9755).", "r²SCAN+rVV10 points that relax a cluster, with the search for lower states (first steps chosen on PET-MAD-S v1.6.0, corrected to them), in the DFT code (78 atoms): 424 s on 16 vCPUs (AMD EPYC).", "r²SCAN+rVV10 points that relax a cluster, with the search for lower states, in the DFT code, 2 runs (78 atoms): 559 to 771 s each on 16 vCPUs (AMD EPYC, AMD EPYC 9755).", "PBEsol points that relax a cluster, with the search for lower states (first steps chosen on PET-MAD-S v1.6.0, corrected to them), in the DFT code (78 atoms): 468 s on 16 vCPUs (Intel Xeon).", "rev-vdW-DF2 points that relax a cluster, with the search for lower states (first steps chosen on PET-MAD-S v1.6.0, corrected to them), in the DFT code (78 atoms): 514 s on 16 vCPUs (Intel Xeon).", "HSE06+D3(BJ) single point of a cluster on its slab, with the search for lower states, in the DFT code, 2 runs (78 atoms): 51 to 66 s each on one H100.", "r²SCAN+rVV10 single points of a cluster lifted off its slab, with the search for lower states, in the DFT code, 2 runs (6 atoms): 513 to 2,801 s each on 8 vCPUs (Intel Xeon).", "PBEsol points that relax a cluster, with the search for lower states, in the DFT code (78 atoms): 248 s on 16 vCPUs (Intel Xeon).", "rev-vdW-DF2 points that relax a cluster, with the search for lower states, in the DFT code (78 atoms): 772 s on 16 vCPUs (Intel Xeon)."]}